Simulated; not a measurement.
{"formula": "Rb2NaAsO4", "space_group": "P2_1/m", "property": "Bader charges", "method": {"name": "r²SCAN, with Bader's analysis of the density", "program": "our DFT code", "known_error": "In our tests on over 100 crystals, our DFT code's and VASP's mean charges of an element differed by 0.01 e in the median, and by about 0.3 e at most, in perchlorates, where our DFT code's match a calculation with all the electrons."}, "notes": ["A Bader charge is not an oxidation state: in a salt it's usually smaller, and in an alloy it also counts how the atoms share the space.", "Our own script averages the atoms' charges, and gives any maximum of the density on a bond between two like atoms of a non-metal or metalloid to those atoms.", "The remaining notes are on the crystal's structure and ground state.", "The gap in r²SCAN is typically 20 to 30% too narrow, by our tests."], "structure": {"cell": {"a": 5.884, "b": 5.983, "c": 7.928, "beta": 92.35}, "sites": [["Rb", "2e", 0.1581, 0.25, 0.1827], ["Rb", "2e", 0.7007, 0.25, 0.4925], ["Na", "2e", 0.6365, 0.25, 0.9763], ["As", "2e", 0.2133, 0.25, 0.7466], ["O", "2e", 0.2034, 0.25, 0.5329], ["O", "2e", 0.9469, 0.25, 0.8206], ["O", "4f", 0.3581, 0.022, 0.8209]], "relaxed_in": "r²SCAN", "starting_structure": "a guess, made by putting other elements into another crystal's structure, and relaxing or resizing it with learned potentials"}, "values": {"mean_charges_e": {"Rb": 0.86, "Na": 0.88, "As": 2.74, "O": -1.34}, "mean_basin_volumes_Å3": {"Rb": 25.6, "Na": 8.3, "As": 7.9, "O": 18.0}}, "ground_state": {"method": "r²SCAN", "program": "our DFT code", "energy_above_hull_meV_per_atom": 0, "magnetic_order": "none"}, "run_times": {"this_property": ["Our DFT code, r²SCAN single point with Bader charges (16 atoms, 150 k-points): 10 s on 16 vCPUs (Intel Xeon)."]}}